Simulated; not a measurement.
{"film": "amorphous InGaZnO₄ of low density (5.24 g/cm³)", "defect": "one added O", "series": "Added O atoms in amorphous InGaZnO₄ of low density (5.24 g/cm³), from site to site", "method": "Plane-wave PAW DFT in our DFT code, at the one k-point (¼, ¼, ¼) and at the film's own fixed lattice. r²SCAN found the structures, with the middle of a smooth cutoff at 330 eV in the searches and then at 540 eV. HSE06, DD-PBE0 and HISS are single points at those structures, at 510 eV. DD-PBE0 has 1/ε∞ = 0.307 of exact exchange, by the film's calculated ε∞, and HISS is a double range-separated hybrid. An even number of electrons was relaxed without spin, and then tested for a lower magnetic state in r²SCAN, but in the hybrids only at a peroxide's saddles with a narrow gap. \"HSE06, relaxed\" is no single point, but has each structure converged again in HSE06. At each charge DFT relaxed starting structures about the site. Where a first round of those gave a form of the wanted sort, with an even number of electrons, a learned potential proposed more. The lowest form of that sort was taken, which needn't be the lowest in the cell. Where hops were searched, it then settled, step by step, into any lower minimum that it reaches with its charge kept, either over less than 0.2 eV or, if that minimum is no hop away, by a way no higher than its lowest hop. The film wasn't annealed about it. At −2 the added O is an oxide ion like the rest, and is taken to be the one that is left over when all O are matched to the perfect film's sites by the least movement. At 0 two O are bonded, as a peroxide. The first starts lay within about 3.5 Å of the chosen O, and were followed wherever they relaxed to. The charge −1, which has one hole within 4.2 Å of the added O, was searched from their forms. A single hole counts as trapped if two atoms have at least 0.45 of its spin in r²SCAN, by Hirshfeld's moments. r²SCAN tends to spread a hole, and to distort the film too little about it. It may find none where a hybrid would, and the hybrids' single points may bind one too weakly. That, or a missed form, would make the correlation energy U too low. So a hole was also relaxed in HSE06 directly, with the metals pushed back from one O near the defect, and the spin set there. It began from r²SCAN's lowest minimum, or from the form with no hole, and r²SCAN's starts may include its result. In \"HSE06, relaxed\", levels and comparisons between sites take the lower of the two forms, unless that hole went over 4.2 Å away. Where it's over 0.1 eV the lower, those comparisons leave out the other methods' values that involve this charge, as a film's means always do. They leave out those values in every method where HSE06's hole didn't stay at the defect, and r²SCAN's lies over 0.2 eV above one that spread or went elsewhere. A hop moves the defect by over 1.5 Å, or changes which anions are bonded to each other. It keeps its charge all the way, and in r²SCAN has a barrier back of at least 0.15 eV. Ways on which the charge leaves for a band weren't aimed at, and don't count. An oxide ion often moves by pushing on the next, so any O within 3 Å of it may make that move. But where the spare's own place moves no more than 1.5 Å, it's called a rearrangement, and isn't ranked among the ion's hops. A peroxide's paths were searched without spin, so a lower one on which its two holes part would be missed. A hop's barrier is r²SCAN's highest saddle over the start, with no zero-point energy or correction for images. Where it has several, those within 0.1 eV of that one were tested too, and some lower ones, as where its prefactor is large. So was every saddle at which a peroxide's bond is over 1.6 Å long, or shared with a third O, as the hybrids raise those. Its rate adds the waiting time over any of them that lengthens the wait by a quarter or more in some method. An untested one may still be the slowest. A rate is along that one way, and counts no time in any minimum but the start. A hop's end may fall further. A single hop may be undone, so these aren't the activation energies of diffusion. Climbing-image nudged elastic bands (NEBs) ran towards the likeliest neighbouring minima. A saddle was sought at each hump, and any that converged was relaxed down both sides, until saddles, or NEBs with no hump, joined the two ends, or a few rounds had run. The lowest hops found are given, with each sort of end in turn. Rates are from harmonic transition-state theory with quantum modes and no thermal expansion, times Skodje and Truhlar's tunnelling factor for a parabolic barrier. A prefactor is one saddle's rate divided by exp(−barrier/kT), so it includes the zero-point energy, which the barrier leaves out. Every method's rate has r²SCAN's prefactor, in which any other mode within 15 cm⁻¹ of zero counts as 15. The modes are the whole cell's, at the lower cutoff. Structures and charges are r²SCAN's. A way that was still unjoined after a few rounds of NEBs was dropped, unless those put it under every joined hop, in which case more were run. In, Ga and Zn count as bonded to O, F or N within 2.65, 2.35 and 2.5 Å, and to Cl within 0.35 more. Two anions are bonded within 2.1 Å, or 2.3 with Cl. A metal's count of O leaves out an added O₂. Its bond to O is broken or made if it passes that length by 0.15 Å on both sides.", "film's_making": "The film is modelled by 8 cubic, periodic and stoichiometric cells of 168 atoms, with no surface and no hydrogen of their own. A learned potential cooled each from a melt, at 10 K/ps from 1,900 to 700 K, in a swollen box that it then released, which left it less dense, with wider voids. r²SCAN relaxed the cells to zero pressure, though a cube keeps a shear stress of about 1 GPa, and aged them: it put a vacancy (neutral, and +2) or a proton at each O, or a hydride beside each metal atom, relaxed, undid that and relaxed again, and kept any form that was over 0.04 eV lower with no O–O or metal–metal bond. A wider search can still find lower ones. A sputtered or ALD film isn't made so, and its structure may differ.", "known_errors": "At 14 sites of seven such defects in two compositions, r²SCAN's search was repeated with about twice the starts and paths. Two, of F and Cl in an O's place, found lower starts and hadn't ended. Of the others' 14 lowest barriers, eight stayed within 0.05 eV, and six fell, by 3 to 23%, so a lower hop is often missed. Converged again in cells four times as large, in r²SCAN at the lower cutoff, 13 barriers moved by 0.06 eV (root mean square; 4% of their mean), and one of them by about 20%. Another, which moves 26 atoms, didn't converge there. At the same structures, 94 r²SCAN barriers, none of them O₂'s, differed in VASP by 0.05 eV (root mean square; 4% of their mean), and the oxide ion's by 9%. Against the RPA at the same structures, 131 barriers of F, Cl, N₂ and the oxide ion differed by 8% in r²SCAN, 4% in HSE06, 5% in DD-PBE0 and 14% in HISS (root mean squares, over their mean of 1.3 eV). But 31 of a peroxide were on average 5% under the RPA's in r²SCAN, and 28% over it in HSE06, 33% in DD-PBE0 and 55% in HISS. These defects' prefactors weren't tested, and nor was the harmonic approximation.", "lab_check": "We know of no measured barrier or rate that is surely this defect's, so these values are unchecked.", "cell": {"atoms": "In24 Ga24 Zn24 O96", "side_Å": 13.49, "film's_density_g/cm³": 5.24}, "site": "cell 6, site 159, an O that was chosen at random, apart from its cell's others", "charges": [{"charge": "−2", "start": {"it_is": "an oxide ion", "its_anions": [{"atom": "O", "its_metals_(and_how_many_O_each_has)": "Ga at 1.83 Å (4 O), Zn at 1.94 Å (4 O), Zn at 1.97 Å (4 O)", "Bader_charge_e": -1.29}]}, "other_charges'_lowest_forms,_with_electrons_at_the_conduction_edge": {"0": {"away_Å": 6.2, "over_this_start,_with_that_move_but_no_barrier_eV": {"r²SCAN": 2.48, "HSE06": 2.86, "DD-PBE0": 3.89, "HISS": 3.7, "HSE06, relaxed": 2.94}}, "−1": {"away_Å": 0.3, "over_this_start,_with_that_move_but_no_barrier_eV": {"HSE06, relaxed": 1.86}}}, "search": "22 relaxations at neighbouring places, 45 NEBs and 52 saddles, some of which may be the same", "hops": [{"hop": "the spare oxide ion moves on", "the_spare's_place_moves,_whichever_O_takes_it,_by_Å": 3.83, "saddles_on_the_way": 5, "film's_change": {"furthest_move": "O by 2.14 Å", "move_over_0.5_Å": "5 O, 4 Ga and 1 Zn", "bonds_broken": "2 Ga–O and 1 Zn–O", "bonds_made": "5 Ga–O"}, "saddle": {"its_unstable_mode_moves_most": "O", "moving_O's_metals": "Ga at 1.75 Å (4 O), In at 2.04 Å (6 O)", "atoms_within_3.5_Å_of_the_moving_O_xyz": "O 0.00 0.00 0.00; Ga -0.40 -1.33 -1.06; In 0.75 -0.29 1.87; O 1.36 -1.40 -1.99; O -2.74 -0.51 -0.33; O 2.67 -0.17 1.01; Ga 2.68 -0.66 -0.82; Zn -2.36 -0.85 1.43; O 0.36 1.94 2.13; O 0.03 -3.08 -0.31; O -1.05 -1.13 2.76; O -1.58 -2.19 -2.20", "imaginary_wavenumber_cm⁻¹": 95}, "end": {"it_is": "an oxide ion", "its_anions": [{"atom": "O", "its_metals_(and_how_many_O_each_has)": "Ga at 1.84 Å (5 O), Ga at 1.92 Å (5 O), In at 2.07 Å (6 O)", "Bader_charge_e": -1.28}]}, "end_over_the_start_eV": {"r²SCAN": 0.95, "HSE06": 1.02, "DD-PBE0": 1.03, "HISS": 1.13}, "barrier_eV": {"r²SCAN": 1.62, "HSE06": 1.67, "DD-PBE0": 1.7, "HISS": 1.79, "HSE06, relaxed": 1.68}, "barrier's_range_across_methods": {"eV": 0.18, "percent_of_their_mean": 10}, "zero-point_change_eV": 0.0, "rates": {"100 °C": {"prefactor_THz": 7.0, "log10_of_the_rate_per_second": {"HSE06": -9.8, "DD-PBE0": -10.1, "HISS": -11.4, "HSE06, relaxed": -9.8}, "range_in_decades": 1.6}, "250 °C": {"prefactor_THz": 7.5, "log10_of_the_rate_per_second": {"HSE06": -3.2, "DD-PBE0": -3.5, "HISS": -4.4, "HSE06, relaxed": -3.3}, "range_in_decades": 1.1}, "400 °C": {"prefactor_THz": 7.8, "log10_of_the_rate_per_second": {"HSE06": 0.4, "DD-PBE0": 0.2, "HISS": -0.5, "HSE06, relaxed": 0.3}, "range_in_decades": 0.9}}, "notes": ["At the saddle, in r²SCAN, the highest filled level lies over the conduction edge or within 0.3 eV of it, so in a larger cell the band may take its electrons.", "At the end, relaxing in HSE06 led to another structure, with a move of 0.7 Å, so that has no value."]}, {"hop": "the spare oxide ion moves on", "the_spare's_place_moves,_whichever_O_takes_it,_by_Å": 4.72, "saddles_on_the_way": 4, "film's_change": {"furthest_move": "O by 2.64 Å", "move_over_0.5_Å": "9 O, 4 Zn, 3 Ga and 1 In", "bonds_broken": "3 In–O, 3 Ga–O and 6 Zn–O", "bonds_made": "4 In–O, 4 Ga–O and 5 Zn–O"}, "saddle": {"its_unstable_mode_moves_most": "O", "moving_O's_metals": "Ga at 1.80 Å (4 O), Zn at 1.87 Å (4 O)", "atoms_within_3.5_Å_of_the_moving_O_xyz": "O 0.00 0.00 0.00; Ga -1.21 -1.08 -0.78; Zn 1.55 -0.82 0.65; O 0.41 -2.06 1.82; Zn -1.27 -1.40 2.20; O -2.22 -0.20 -2.02; O -2.53 -1.65 0.47; O -0.52 -2.51 -1.74; Zn -1.29 1.24 -2.79; O 3.19 -0.58 -0.86"}, "end": {"it_is": "an oxide ion", "its_anions": [{"atom": "O", "its_metals_(and_how_many_O_each_has)": "Ga at 1.88 Å (4 O), Zn at 1.92 Å (4 O), In at 2.13 Å (6 O)", "Bader_charge_e": -1.28}]}, "end_over_the_start_eV": {"r²SCAN": 1.03, "HSE06": 1.1, "DD-PBE0": 1.12, "HISS": 1.21, "HSE06, relaxed": 1.09}, "barrier_eV": {"r²SCAN": 1.79, "HSE06": 1.89, "DD-PBE0": 1.99, "HISS": 2.17, "HSE06, relaxed": 1.87}, "barrier's_range_across_methods": {"eV": 0.39, "percent_of_their_mean": 20}, "notes": ["It has no rates, as the start or the saddle has another imaginary mode, or the saddle none.", "Much of the cell rearranges on the way, so its barrier and prefactor may depend strongly on the cell's size."]}], "barriers_of_the_other_hops_that_were_found,_in_r²SCAN_at_the_lower_cutoff_eV": [1.91, 2.29, 2.35]}, {"charge": "0", "start": {"it_is": "a peroxide ion", "bonds": ["O–O at 1.471 Å"], "its_anions": [{"atom": "O", "its_metals_(and_how_many_O_each_has)": "In at 2.08 Å (6 O), Zn at 2.10 Å (5 O)", "Bader_charge_e": -0.65}, {"atom": "O", "its_metals_(and_how_many_O_each_has)": "Ga at 1.99 Å (5 O), In at 2.12 Å (6 O)", "Bader_charge_e": -0.73}]}, "other_charges'_lowest_forms,_with_electrons_at_the_conduction_edge": {"−1": {"away_Å": 6.2, "over_this_start,_with_that_move_but_no_barrier_eV": {"HSE06, relaxed": -1.08}}, "−2": {"away_Å": 6.2, "over_this_start,_with_that_move_but_no_barrier_eV": {"r²SCAN": -2.48, "HSE06": -2.86, "DD-PBE0": -3.89, "HISS": -3.7, "HSE06, relaxed": -2.94}}}, "search": "36 relaxations at neighbouring places, 26 NEBs and 28 saddles, some of which may be the same", "hops": [{"hop": "the O–O bond passes to another pair of O", "saddles_on_the_way": 2, "film's_change": {"furthest_move": "O by 2.13 Å", "move_over_0.5_Å": "2 O and 1 In", "bonds_broken": "3 In–O and 1 Zn–O", "bonds_made": "2 In–O"}, "saddle": {"its_unstable_mode_moves_most": "O", "bonds": ["O–O at 1.762 Å"], "its_anions": [{"atom": "O", "its_metals_(and_how_many_O_each_has)": "In at 2.13 Å (6 O), Zn at 2.19 Å (5 O)", "Bader_charge_e": -0.71}, {"atom": "O", "its_metals_(and_how_many_O_each_has)": "Ga at 2.02 Å (5 O), In at 2.14 Å (5 O), In at 2.28 Å (6 O)", "Bader_charge_e": -0.92}], "moving_O's_metals": "In at 2.13 Å (6 O), Zn at 2.19 Å (5 O)", "atoms_within_3.5_Å_of_the_moving_O_xyz": "O 0.00 0.00 0.00; O -1.14 -0.63 1.19; O 1.32 1.24 -1.10; In -1.02 1.63 0.92; Zn 2.10 -0.57 -0.30; In 0.51 0.25 -2.69; In 0.41 -1.71 2.21; Ga -2.72 -0.88 -0.04; O -2.79 1.14 -0.04; O 0.88 2.44 1.59; O 2.02 -1.21 -2.10; O 2.30 -1.78 1.26; Zn 2.37 2.21 0.16; O -2.12 -2.66 -0.24; O -0.98 1.82 -2.75", "imaginary_wavenumber_cm⁻¹": 242}, "end": {"it_is": "a peroxide ion", "bonds": ["O–O at 1.522 Å"], "its_anions": [{"atom": "O", "its_metals_(and_how_many_O_each_has)": "Zn at 1.99 Å (6 O), In at 2.23 Å (6 O)", "Bader_charge_e": -0.71}, {"atom": "O", "its_metals_(and_how_many_O_each_has)": "Zn at 2.13 Å (4 O), In at 2.23 Å (6 O), In at 2.27 Å (6 O)", "Bader_charge_e": -0.75}]}, "end_over_the_start_eV": {"r²SCAN": -0.31, "HSE06": -0.22, "DD-PBE0": -0.22, "HISS": -0.23, "HSE06, relaxed": -0.2}, "barrier_eV": {"r²SCAN": 0.82, "HSE06": 1.21, "DD-PBE0": 1.32, "HISS": 1.5, "HSE06, relaxed": 1.25}, "barrier's_range_across_methods": {"eV": 0.68, "percent_of_their_mean": 56}, "zero-point_change_eV": -0.06, "rates": {"100 °C": {"prefactor_THz": 60.0, "log10_of_the_rate_per_second": {"r²SCAN": 2.7, "HSE06": -2.5, "DD-PBE0": -4.1, "HISS": -6.5, "HSE06, relaxed": -3.1}, "range_in_decades": 9.2}, "250 °C": {"prefactor_THz": 47.0, "log10_of_the_rate_per_second": {"r²SCAN": 5.8, "HSE06": 2.1, "DD-PBE0": 0.9, "HISS": -0.8, "HSE06, relaxed": 1.6}, "range_in_decades": 6.6}, "400 °C": {"prefactor_THz": 43.0, "log10_of_the_rate_per_second": {"r²SCAN": 7.5, "HSE06": 4.6, "DD-PBE0": 3.7, "HISS": 2.4, "HSE06, relaxed": 4.2}, "range_in_decades": 5.1}}}], "barriers_of_the_other_hops_that_were_found,_in_r²SCAN_at_the_lower_cutoff_eV": [1.18, 1.24, 1.44, 1.44, 2.29], "notes": ["r²SCAN's search also met a minimum 0.31 eV under the start, with the defect 2.9 Å away and 3 of the atoms moved by over 0.5 Å.", "In r²SCAN, HSE06, DD-PBE0, HISS and relaxed HSE06, another charge's lowest form lies under the top of every hop that was found, so it may sooner change its charge in a film that has free electrons. Doing so in place may take more."]}], "note_on_the_runs": "A run of rough relaxations has up to four, with the time of all and the steps of the longest.", "run_times": ["rough r²SCAN relaxations of a search, in our DFT code, 15 runs (169 atoms): 381 to 4,943 s each on 4 vCPUs (AMD EPYC, Intel Xeon).", "rough r²SCAN bands, with their saddles and descents, in our DFT code, 71 runs (169 atoms): 309 to 9,270 s each on 4 vCPUs (AMD EPYC, AMD EPYC 9755, Intel Xeon).", "r²SCAN saddle search and single point, in our DFT code, 3 runs (169 atoms): 407 to 538 s each on 8 vCPUs (AMD EPYC, AMD EPYC 9755).", "single points in HSE06, DD-PBE0, HISS, with the search for lower states, in our DFT code, 6 runs (169 atoms): 39 to 89 s each on one H100.", "HSE06 saddle search and single point, in our DFT code, 3 runs (169 atoms): 34 to 41 s each on one H100.", "r²SCAN relaxation and single point, in our DFT code, 3 runs (169 atoms): 248 to 409 s each on 8 vCPUs (AMD EPYC, AMD EPYC 9755).", "HSE06 relaxation and single point, in our DFT code, 3 runs (169 atoms): 25 to 41 s each on one H100.", "the whole cell's rough r²SCAN force constants, by finite differences, in our DFT code, 5 runs (169 atoms): 186 to 231 s each on one H100."]}